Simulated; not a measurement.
{"series": "Diffusion of Fe along grain boundaries of Cu (fcc)", "what_changes": "the boundary", "about": "These values are gathered from the members' own records, and the series may have further members that aren't given here. A pair of members is compared in the methods that have both. The methods disagree on it if two put it in opposite orders, each by more than any stated margin, and it's otherwise too close to tell if one is within that margin. Signs are counted likewise. A percentage is null where the mean size is within the margin. Agreement between methods doesn't show that they're right.", "quantities": [{"quantity": "activation energy in the easiest direction, in eV", "methods_and_checks": ["r²SCAN forms and saddles in the DFT code, from a learned potential's search, with the other methods as single points on those structures, scaled to their own lattices. They're at 0 K, with one defect in a small periodic cell. Each activation energy counts from the lowest state in its own cell, so a boundary that binds the mover can have a higher one than the crystal and still carry more. H, B, C, N and O were made to travel only as interstitials. This sort missed its lab check, of activation energies in metals. Differences between guests in one metal were off by 0.41 eV, or 148% of their measured size. Differences between metals' self-diffusion were off by 0.50 eV, or 54% of their measured size. Most guests' measurements are of the triple product, which includes segregation, and were compared with the route's top over the guest in the perfect crystal. The median of three of our higher-energy boundaries stood for a polycrystal. Each was taken in its easiest direction, though a real polycrystal needs the harder ones too."], "members": [{"member": "Σ3 (111)[1-10] symmetric tilt boundary", "r²SCAN": 1.94, "PBEsol": 2.17, "RPBE": 1.76}, {"member": "Σ11 (113)[1-10] symmetric tilt boundary", "r²SCAN": 1.32, "PBEsol": 1.43, "RPBE": 1.15}, {"member": "Σ3 (112)[1-10] symmetric tilt boundary", "note": "For Fe as an interstitial, or on a site beside an interstitial Cu atom, at the boundary: in its lowest form the two sides have sheared by 0.6 Å, which one defect couldn't do to a wide boundary, so its energy depends on the cell's coverage.", "r²SCAN": 1.3, "PBEsol": 1.37, "RPBE": 1.09}, {"member": "Σ9 (221)[1-10] symmetric tilt boundary", "r²SCAN": 1.06, "PBEsol": 1.15, "RPBE": 0.94}, {"member": "Σ5 (310)[001] symmetric tilt boundary", "r²SCAN": 1.02, "PBEsol": 0.84, "RPBE": 0.75}, {"member": "Σ5 (210)[001] symmetric tilt boundary", "note": "For Fe in place of Cu, with one Cu vacancy, at the boundary: its highest hop along [001] moves 6 atoms at once, by 6.9 Å in all, in a cell only 8.8 Å wide, so its barrier may depend on that width.", "r²SCAN": 0.86, "PBEsol": 0.86, "RPBE": 0.7}], "agreement": {"margin": 0.05, "PBEsol against r²SCAN": {"on_each_member's_sign": {"agree": 6, "disagree": 0}, "on_each_pair's_order": {"agree": 12, "disagree": 0, "too_close_to_tell": 3}, "mean_difference": 0.0533, "mean_absolute_difference_as_percent_of_the_mean_size": 9.1, "mean_absolute_difference_in_changes_between_members_as_percent_of_their_mean_size": 36.7}, "RPBE against r²SCAN": {"on_each_member's_sign": {"agree": 6, "disagree": 0}, "on_each_pair's_order": {"agree": 12, "disagree": 0, "too_close_to_tell": 3}, "mean_difference": -0.185, "mean_absolute_difference_as_percent_of_the_mean_size": 14.8, "mean_absolute_difference_in_changes_between_members_as_percent_of_their_mean_size": 13.9}}}, {"quantity": "segregation energy of the lowest state, in eV (negative where it's bound)", "methods_and_checks": ["r²SCAN forms and saddles in the DFT code, from a learned potential's search, with the other methods as single points on those structures, scaled to their own lattices. They're at 0 K, with one defect in a small periodic cell. Each activation energy counts from the lowest state in its own cell, so a boundary that binds the mover can have a higher one than the crystal and still carry more. H, B, C, N and O were made to travel only as interstitials. This sort missed its lab check, of activation energies in metals. Differences between guests in one metal were off by 0.41 eV, or 148% of their measured size. Differences between metals' self-diffusion were off by 0.50 eV, or 54% of their measured size. Most guests' measurements are of the triple product, which includes segregation, and were compared with the route's top over the guest in the perfect crystal. The median of three of our higher-energy boundaries stood for a polycrystal. Each was taken in its easiest direction, though a real polycrystal needs the harder ones too."], "members": [{"member": "Σ3 (111)[1-10] symmetric tilt boundary", "r²SCAN": 0.0, "PBEsol": 0.0, "RPBE": 0.0}, {"member": "Σ11 (113)[1-10] symmetric tilt boundary", "r²SCAN": -0.03, "PBEsol": -0.02, "RPBE": -0.01}, {"member": "Σ3 (112)[1-10] symmetric tilt boundary", "note": "For Fe as an interstitial, or on a site beside an interstitial Cu atom, at the boundary: in its lowest form the two sides have sheared by 0.6 Å, which one defect couldn't do to a wide boundary, so its energy depends on the cell's coverage.", "r²SCAN": -0.06, "PBEsol": 0.01, "RPBE": 0.01}, {"member": "Σ9 (221)[1-10] symmetric tilt boundary", "r²SCAN": -0.05, "PBEsol": -0.04, "RPBE": -0.03}, {"member": "Σ5 (310)[001] symmetric tilt boundary", "r²SCAN": -0.27, "PBEsol": -0.11, "RPBE": -0.11}, {"member": "Σ5 (210)[001] symmetric tilt boundary", "note": "For Fe in place of Cu, with one Cu vacancy, at the boundary: its highest hop along [001] moves 6 atoms at once, by 6.9 Å in all, in a cell only 8.8 Å wide, so its barrier may depend on that width.", "r²SCAN": -0.08, "PBEsol": -0.03, "RPBE": -0.02}], "agreement": {"margin": 0.05, "PBEsol against r²SCAN": {"on_each_member's_sign": {"agree": 1, "disagree": 0, "too_close_to_tell": 5}, "on_each_pair's_order": {"agree": 5, "disagree": 0, "too_close_to_tell": 10}, "mean_difference": 0.05, "mean_absolute_difference_as_percent_of_the_mean_size": 61.2, "mean_absolute_difference_in_changes_between_members_as_percent_of_their_mean_size": 67.5}, "RPBE against r²SCAN": {"on_each_member's_sign": {"agree": 1, "disagree": 0, "too_close_to_tell": 5}, "on_each_pair's_order": {"agree": 5, "disagree": 0, "too_close_to_tell": 10}, "mean_difference": 0.055, "mean_absolute_difference_as_percent_of_the_mean_size": 67.3, "mean_absolute_difference_in_changes_between_members_as_percent_of_their_mean_size": 65.6}}}, {"quantity": "activation energy in the easiest direction less the perfect crystal's, in eV", "methods_and_checks": ["r²SCAN forms and saddles in the DFT code, from a learned potential's search, with the other methods as single points on those structures, scaled to their own lattices. They're at 0 K, with one defect in a small periodic cell. Each activation energy counts from the lowest state in its own cell, so a boundary that binds the mover can have a higher one than the crystal and still carry more. H, B, C, N and O were made to travel only as interstitials. This sort missed its lab check, of activation energies in metals. Differences between guests in one metal were off by 0.41 eV, or 148% of their measured size. Differences between metals' self-diffusion were off by 0.50 eV, or 54% of their measured size. Most guests' measurements are of the triple product, which includes segregation, and were compared with the route's top over the guest in the perfect crystal. The median of three of our higher-energy boundaries stood for a polycrystal. Each was taken in its easiest direction, though a real polycrystal needs the harder ones too."], "members": [{"member": "Σ3 (111)[1-10] symmetric tilt boundary", "r²SCAN": 0.01, "PBEsol": 0.01, "RPBE": 0.0}, {"member": "Σ11 (113)[1-10] symmetric tilt boundary", "r²SCAN": -0.62, "PBEsol": -0.73, "RPBE": -0.61}, {"member": "Σ3 (112)[1-10] symmetric tilt boundary", "note": "For Fe as an interstitial, or on a site beside an interstitial Cu atom, at the boundary: in its lowest form the two sides have sheared by 0.6 Å, which one defect couldn't do to a wide boundary, so its energy depends on the cell's coverage.", "r²SCAN": -0.63, "PBEsol": -0.8, "RPBE": -0.67}, {"member": "Σ9 (221)[1-10] symmetric tilt boundary", "r²SCAN": -0.88, "PBEsol": -1.01, "RPBE": -0.82}, {"member": "Σ5 (310)[001] symmetric tilt boundary", "r²SCAN": -0.92, "PBEsol": -1.33, "RPBE": -1.01}, {"member": "Σ5 (210)[001] symmetric tilt boundary", "note": "For Fe in place of Cu, with one Cu vacancy, at the boundary: its highest hop along [001] moves 6 atoms at once, by 6.9 Å in all, in a cell only 8.8 Å wide, so its barrier may depend on that width.", "r²SCAN": -1.07, "PBEsol": -1.31, "RPBE": -1.06}], "agreement": {"margin": 0.05, "PBEsol against r²SCAN": {"on_each_member's_sign": {"agree": 5, "disagree": 0, "too_close_to_tell": 1}, "on_each_pair's_order": {"agree": 12, "disagree": 0, "too_close_to_tell": 3}, "mean_difference": -0.177, "mean_absolute_difference_as_percent_of_the_mean_size": 25.7, "mean_absolute_difference_in_changes_between_members_as_percent_of_their_mean_size": 37.9}, "RPBE against r²SCAN": {"on_each_member's_sign": {"agree": 5, "disagree": 0, "too_close_to_tell": 1}, "on_each_pair's_order": {"agree": 12, "disagree": 0, "too_close_to_tell": 3}, "mean_difference": -0.01, "mean_absolute_difference_as_percent_of_the_mean_size": 5.3, "mean_absolute_difference_in_changes_between_members_as_percent_of_their_mean_size": 14.0}}}, {"quantity": "activation energy of that mover's dilute flux in the easiest direction less the perfect crystal's, in eV (with the segregation energy counted)", "methods_and_checks": ["r²SCAN forms and saddles in the DFT code, from a learned potential's search, with the other methods as single points on those structures, scaled to their own lattices. They're at 0 K, with one defect in a small periodic cell. Each activation energy counts from the lowest state in its own cell, so a boundary that binds the mover can have a higher one than the crystal and still carry more. H, B, C, N and O were made to travel only as interstitials. This sort missed its lab check, of activation energies in metals. Differences between guests in one metal were off by 0.41 eV, or 148% of their measured size. Differences between metals' self-diffusion were off by 0.50 eV, or 54% of their measured size. Most guests' measurements are of the triple product, which includes segregation, and were compared with the route's top over the guest in the perfect crystal. The median of three of our higher-energy boundaries stood for a polycrystal. Each was taken in its easiest direction, though a real polycrystal needs the harder ones too."], "members": [{"member": "Σ3 (111)[1-10] symmetric tilt boundary", "r²SCAN": 0.01, "PBEsol": 0.01, "RPBE": 0.0}, {"member": "Σ11 (113)[1-10] symmetric tilt boundary", "r²SCAN": -0.64, "PBEsol": -0.75, "RPBE": -0.63}, {"member": "Σ3 (112)[1-10] symmetric tilt boundary", "note": "For Fe as an interstitial, or on a site beside an interstitial Cu atom, at the boundary: in its lowest form the two sides have sheared by 0.6 Å, which one defect couldn't do to a wide boundary, so its energy depends on the cell's coverage.", "r²SCAN": -0.69, "PBEsol": -0.79, "RPBE": -0.67}, {"member": "Σ9 (221)[1-10] symmetric tilt boundary", "r²SCAN": -0.92, "PBEsol": -1.05, "RPBE": -0.85}, {"member": "Σ5 (310)[001] symmetric tilt boundary", "r²SCAN": -1.19, "PBEsol": -1.44, "RPBE": -1.12}, {"member": "Σ5 (210)[001] symmetric tilt boundary", "note": "For Fe in place of Cu, with one Cu vacancy, at the boundary: its highest hop along [001] moves 6 atoms at once, by 6.9 Å in all, in a cell only 8.8 Å wide, so its barrier may depend on that width.", "r²SCAN": -1.15, "PBEsol": -1.34, "RPBE": -1.08}], "agreement": {"margin": 0.05, "PBEsol against r²SCAN": {"on_each_member's_sign": {"agree": 5, "disagree": 0, "too_close_to_tell": 1}, "on_each_pair's_order": {"agree": 13, "disagree": 0, "too_close_to_tell": 2}, "mean_difference": -0.13, "mean_absolute_difference_as_percent_of_the_mean_size": 17.0, "mean_absolute_difference_in_changes_between_members_as_percent_of_their_mean_size": 19.8}, "RPBE against r²SCAN": {"on_each_member's_sign": {"agree": 5, "disagree": 0, "too_close_to_tell": 1}, "on_each_pair's_order": {"agree": 13, "disagree": 0, "too_close_to_tell": 2}, "mean_difference": 0.0383, "mean_absolute_difference_as_percent_of_the_mean_size": 5.4, "mean_absolute_difference_in_changes_between_members_as_percent_of_their_mean_size": 8.1}}}]}